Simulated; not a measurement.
{"series": "Adsorption of the methylsilanes on aminated monoclinic HfO₂(001), with 3.8 bridging NH₂ and 3.8 bridging OH per nm²", "what_changes": "the number of methyl groups", "about": "These values are gathered from the members' own records, and the series may have further members that aren't given here. A pair of members is compared in the methods that have both. The methods disagree on it if two put it in opposite orders, each by more than any stated margin, and it's otherwise too close to tell if one is within that margin. Signs are counted likewise. A percentage is null where the mean size is within the margin. Agreement between methods doesn't show that they're right.", "quantities": [{"quantity": "adsorption energy, in eV", "methods_and_checks": ["Plane-wave PAW DFT, with one adsorbate in a periodic slab's cell. A learned potential proposed the poses, r²SCAN+rVV10 relaxed the best, and the other functionals took its lowest structure, which they relaxed again on metals and left as it was elsewhere, so another form may be lower in them. Each value is for the lowest structure found in which the adsorbate stays whole, counted from the clean slab and the free adsorbate, and is negative for binding. A member that reacted in every start, or in effect in its lowest structure, is missing. Reactions weren't searched for and no barrier was calculated, so a member with no remark on a lower product may be only metastable too. Members can also differ in their cell, as each one's coverage shows, and unlike surfaces in their slab's thickness and in how fully they're ended."], "members": [{"member": "SiH4", "note": "0.9 per nm²; H partly bonded to the surface's Hf at 2.64 Å; counted from a metastable form of the clean slab; its class is unchecked against measurements", "r²SCAN+rVV10": -0.34, "rev-vdW-DF2": -0.28, "RPBE-D3": -0.33, "HSE06-D3": -0.42, "ωB97M-V": -0.38}, {"member": "SiHMe3", "note": "0.9 per nm²; H bonded to the surface's Hf at 2.33 Å; counted from a metastable form of the clean slab; its class is unchecked against measurements", "r²SCAN+rVV10": -0.6, "rev-vdW-DF2": -0.48, "RPBE-D3": -0.57, "HSE06-D3": -0.72, "ωB97M-V": -0.65}, {"member": "SiMe4", "note": "0.9 per nm²; no bond to the surface; counted from a metastable form of the clean slab; its class is unchecked against measurements", "r²SCAN+rVV10": -0.5, "rev-vdW-DF2": -0.38, "RPBE-D3": -0.53, "HSE06-D3": -0.62, "ωB97M-V": -0.55}], "agreement": {"margin": 0.05, "all methods": {"on_each_member's_sign": {"agree": 3, "disagree": 0}, "on_each_pair's_order": {"agree": 2, "disagree": 0, "too_close_to_tell": 1}}, "rev-vdW-DF2 against r²SCAN+rVV10": {"on_each_member's_sign": {"agree": 3, "disagree": 0}, "on_each_pair's_order": {"agree": 3, "disagree": 0}, "mean_difference": 0.1, "mean_absolute_difference_as_percent_of_the_mean_size": 20.8, "mean_absolute_difference_in_changes_between_members_as_percent_of_their_mean_size": 23.1}, "RPBE-D3 against r²SCAN+rVV10": {"on_each_member's_sign": {"agree": 3, "disagree": 0}, "on_each_pair's_order": {"agree": 2, "disagree": 0, "too_close_to_tell": 1}, "mean_difference": 0.00333, "mean_absolute_difference_as_percent_of_the_mean_size": 4.9, "mean_absolute_difference_in_changes_between_members_as_percent_of_their_mean_size": 23.1}, "HSE06-D3 against r²SCAN+rVV10": {"on_each_member's_sign": {"agree": 3, "disagree": 0}, "on_each_pair's_order": {"agree": 3, "disagree": 0}, "mean_difference": -0.107, "mean_absolute_difference_as_percent_of_the_mean_size": 22.2, "mean_absolute_difference_in_changes_between_members_as_percent_of_their_mean_size": 15.4}, "ωB97M-V against r²SCAN+rVV10": {"on_each_member's_sign": {"agree": 3, "disagree": 0}, "on_each_pair's_order": {"agree": 3, "disagree": 0}, "mean_difference": -0.0467, "mean_absolute_difference_as_percent_of_the_mean_size": 9.7, "mean_absolute_difference_in_changes_between_members_as_percent_of_their_mean_size": 3.8}}}]}